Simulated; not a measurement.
{"formula": "PbBi2Se2S2", "space_group": "R-3m", "property": "band gap", "method": {"name": "HSE06, without phonons or spin–orbit coupling, but for the values that name the coupling", "program": "dft", "known_error": "In our tests on 56 compounds of Tl, Pb or Bi, HSE06 without spin–orbit coupling missed the measured gap by 0.5 eV on average, and was usually too wide."}, "notes": ["The change that spin–orbit coupling makes to the gap is from HSE06 made self-consistent with it.", "The gap with the coupling is the one to compare with measurement.", "In our tests on 16 gaps under 4 eV, HSE06 with the coupling was 0.2 eV narrower than measured on average, and it can be 1 eV narrower in an ionic crystal.", "Coordinates of k are in the reciprocal axes of the conventional cell.", "The remaining notes are on the crystal's structure and ground state.", "The ground state's two gaps alone don't show whether spin–orbit coupling has inverted the bands."], "caution": "Some of these results are doubtful; see the notes after them.", "values": {"band_gap_eV": 0.87, "gap_type": "direct", "valence_top_at": "zone-boundary point k = (0, 0, 1.5)", "conduction_bottom_at": "zone-boundary point k = (0, 0, 1.5)", "least_direct_gap_eV": 0.87, "band_gap_with_spin_orbit_eV": 0.22, "least_direct_gap_with_spin_orbit_eV": 0.22}, "structure": {"cell": {"a": 4.122, "c": 39.239}, "sites": [["Pb", "3a", 0, 0, 0], ["Bi", "6c", 0, 0, 0.4243], ["Se", "6c", 0, 0, 0.1306], ["S", "6c", 0, 0, 0.2887]], "relaxed_in": "r²SCAN+rVV10", "starting_structure": "a guess, made by putting other elements into another crystal's structure, and relaxing or resizing it with learned potentials"}, "ground_state": {"method": "r²SCAN+rVV10", "program": "dft", "energy_above_hull_meV_per_atom": 1, "band_gap_eV": 0.65, "band_gap_with_spin_orbit_eV": 0.08, "magnetic_order": "none"}, "notes_on_the_results": {"notes": ["In so narrow a gap the coupling may have inverted the bands, which this calculation doesn't check."]}, "run_times": {"this_property": ["HSE06 single point with band energies (7 atoms, 100 k-points, bands at 3 k-points): 27 s on 16 vCPUs (AMD EPYC).", "HSE06+SOC single point with band energies, 3 runs (7 atoms, 100 k-points): from 3.0 min (bands at 3 k-points) to 3.5 min (bands at 1 k-point) on 16 vCPUs, summing to 9.7 min.", "Together these used 2.7 vCPU-hours."]}}